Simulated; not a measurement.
{"material": "epitaxial SrHfO₃ on Ge(001), with 4 added O atoms", "what": "A dielectric film's permittivity, and the inverse capacitance of its ideal interface, calculated in r²SCAN+rVV10", "check_against_measurements": "Neither the interface capacitance nor the permittivity was checked against measurements on such a channel. On six capacitors the same method's interface capacitance failed its check, doing worse than guessing. So it is only this model interface's, and shouldn't be taken for a real device's.", "starting_cell": "A slab has 20 Å of the channel, at r²SCAN's lattice from VASP, under 16 Å of the insulator, in a cell of 65 Å² with vacuum on both sides. Hydrogen closes the channel's back, and one of its deep planes is held. The film's crystal is of the Pnma type, strained in the plane by -1.4%. The channel's top atoms form rows of dimers, with half a layer of Sr in their troughs, and the film begins and ends with a plane of its alkaline-earth oxide. The interface has no added oxygen, or one O on each atom of a dimer (four a cell), or one within each dimer too (six). Each was started at three shifts. r²SCAN in our DFT code (PAW, 500 eV) relaxed 9 slabs, to 0.04 eV/Å. The lowest sound one with each amount of oxygen is kept. This one is 0.4 eV above the lowest that was kept, in r²SCAN, with oxygen priced where Ge and quartz-like GeO₂ coexist. The runs that made it aren't among those below.", "relaxation": "r²SCAN+rVV10 in our DFT code relaxed that cell again, to 0.01 eV/Å, on r²SCAN's lattice, at which it leaves the channel in slight tension (about 0.6% in Ge), with no spin and with only its lowest 3 Å held. No atom moved more than 0.36 Å. It wasn't searched for unstable modes.", "warnings": ["The channel is only about 2 to 3 nm thick, so it is a quantum well and not a wafer's inversion layer. The inverse capacitance includes the carriers' depth in it, and so depends on its thickness, on their sign and density, and on whether the interface holds them. In many such cells they spread through the whole well.", "The k-mesh is too coarse to resolve the subbands away from Γ, or any other valleys, and there is no spin–orbit coupling. Neither effect was tested."], "definitions": "The permittivity is along the film's normal. For a film of thickness t, 1/C per area is t/(ε ε₀) plus this one interface's inverse capacitance, and a capacitor's other interface adds its own. t counts from an arbitrary plane between the two sides, at the height 27.81 Å in the structure below, and each Å by which that plane is moved into the film adds 11.29/ε m²/F. A negative value only means that the film acts thinner than t. The added oxide thickness is the same quantity in Å of SiO₂. The channel's quantum capacitance is left out, and is a further term in series, which can be far larger.", "with_relaxed_ions": {"method": "r²SCAN+rVV10, on 3×3 k-points with 0.026 eV of Fermi–Dirac smearing. A charged sheet over the film draws in 3×10¹² holes per cm², and the values come from a straight line through the potential's change in the film. The ions relax in its field, at 0 K, with the film free along its normal and in shear but clamped in its plane. Constant forces cancel those that the first relaxation left.", "program": "Our DFT code (PAW, 500 eV)", "known_error": "The inverse capacitance depends on the model by several m²/F. Two of CaF₂ on Si(111), with 20 and 30 Å of Si, differ by 3.2. Four of SiO₂ on Si(001), with different bonding, were nearly 5 apart in a trial, which missed our bar of 2.9. The permittivity's error is unknown here. In thicker, unstrained crystalline films on metals it was a median of 4% from measurements, but four of five above 30 were 18 to 110% too high.", "warnings": ["Some of these results are doubtful; see the notes after them."], "why_null": "The film is too thin or uneven for one permittivity, which varies by 10% in its middle.", "errors_from_the_lines_bend_and_any_leak_alone": {"permittivity": 3.0, "inverse_capacitance_m2_per_F": 0.3}, "static_permittivity": null, "inverse_interface_capacitance_m2_per_F": 8.4, "added_oxide_thickness_A": 2.9, "notes_on_the_results": {"warnings": ["The gate stack's results may be inaccurate because the permittivity varies by 9.8% near the middle of the film. Use a thicker film of one material."]}}, "with_frozen_ions": {"method": "r²SCAN+rVV10, on 3×3 k-points with 0.026 eV of Fermi–Dirac smearing. A charged sheet over the film draws in 3×10¹² holes per cm², and the values come from a straight line through the potential's change in the film. The ions are frozen.", "program": "Our DFT code (PAW, 500 eV)", "known_error": "The inverse capacitance depends on the model by several m²/F. Two of CaF₂ on Si(111), with 20 and 30 Å of Si, differ by 3.2. Four of SiO₂ on Si(001), with different bonding, were nearly 5 apart in a trial, which missed our bar of 2.9. The permittivity's error is unknown here. In thicker, unstrained crystalline films on metals it was 5% too high on average.", "warnings": ["Some of these results are doubtful; see the notes after them."], "errors_from_the_lines_bend_and_any_leak_alone": {"permittivity": 0.05, "inverse_capacitance_m2_per_F": 0.3}, "electronic_permittivity": 4.22, "inverse_interface_capacitance_m2_per_F": 7.4, "added_oxide_thickness_A": 2.6, "notes_on_the_results": {"warnings": ["The gate stack's results may be inaccurate because the permittivity varies by 1.2% near the middle of the film. Use a thicker film of one material."]}}, "structure": {"about": "As relaxed above.", "cell_in_the_plane_A": [[8.033, 0.0], [0.0, 8.033]], "symbols": "Ge Ge Ge Ge Ge Ge Ge Ge Ge Ge Ge Ge Ge Ge Ge Ge Ge Ge Ge Ge Ge Ge Ge Ge Ge Ge Ge Ge Ge Ge Ge Ge Ge Ge Ge Ge Ge Ge Ge Ge Ge Ge Ge Ge Ge Ge Ge Ge Ge Ge Ge Ge Ge Ge Ge Ge Ge Ge Ge Ge H H H H H H H H O O O O Sr Sr Sr Sr O O O O Sr Sr O O O O Hf Hf Hf Hf O O O O Sr Sr O O O O Sr Sr O O O O Hf Hf Hf Hf O O O O Sr Sr O O O O Sr Sr O O O O Hf Hf Hf Hf O O O O Sr Sr O O O O Sr Sr", "positions_A": "0.69 4.01 27.10; 0.68 0.01 27.11; 3.34 -0.01 27.11; 3.33 4.02 27.09; 0.14 6.03 25.75; 0.15 2.01 25.74; 3.87 6.03 25.73; 3.87 2.01 25.74; 2.00 6.03 24.17; 2.01 2.01 24.17; 6.03 6.03 24.47; 6.03 2.01 24.47; 2.01 4.02 22.81; 2.01 0.00 22.80; 6.03 0.00 23.02; 6.03 4.02 23.02; -0.05 4.02 21.51; -0.05 0.00 21.51; 4.07 0.00 21.51; 4.07 4.02 21.51; -0.04 6.03 20.10; -0.04 2.01 20.10; 4.05 6.02 20.10; 4.05 2.01 20.10; 2.01 6.03 18.73; 2.01 2.01 18.73; 6.03 6.03 18.66; 6.02 2.01 18.66; 2.01 4.02 17.31; 2.01 0.00 17.31; 6.03 0.00 17.26; 6.03 4.02 17.26; 0.01 4.02 15.88; 0.01 0.00 15.88; 4.01 0.00 15.88; 4.01 4.02 15.88; 0.01 6.03 14.47; 0.01 2.01 14.47; 4.01 6.03 14.47; 4.01 2.01 14.47; 2.01 6.03 13.06; 2.01 2.01 13.06; 6.03 6.03 13.07; 6.03 2.01 13.07; 2.01 4.02 11.65; 2.01 0.00 11.65; 6.03 0.00 11.66; 6.03 4.02 11.67; 0.00 4.02 10.26; 0.00 0.00 10.26; 4.02 0.00 10.26; 4.02 4.02 10.26; 0.00 6.03 8.85; 0.00 2.01 8.85; 4.02 6.03 8.85; 4.02 2.01 8.85; 2.01 6.02 7.47; 2.01 2.01 7.47; 6.02 6.02 7.47; 6.02 2.01 7.47; 2.01 4.83 6.50; 2.01 7.22 6.50; 2.01 3.21 6.50; 2.01 0.81 6.50; 6.02 4.83 6.50; 6.02 7.22 6.50; 6.02 0.81 6.50; 6.02 3.21 6.50; -0.37 4.00 28.52; -0.39 0.02 28.52; 4.41 -0.02 28.51; 4.40 4.04 28.51; 6.05 6.02 28.51; 6.01 2.02 28.52; 3.82 3.96 43.17; -0.06 3.83 43.17; 5.90 6.23 43.31; 6.23 1.90 43.31; 2.21 5.90 43.31; 1.88 2.22 43.31; 7.83 -0.05 43.18; 3.95 -0.19 43.17; 1.50 -0.03 41.39; 8.00 5.52 41.38; 8.00 2.44 41.10; 5.52 3.99 41.36; 1.96 5.99 41.28; 5.98 5.99 41.27; 5.98 1.97 41.27; 1.96 1.97 41.28; 6.45 -0.03 41.11; 3.98 6.46 41.10; 3.98 1.51 41.39; 2.43 3.99 41.11; -0.05 4.02 39.15; 4.01 3.97 39.14; 1.85 6.15 39.18; 2.13 1.85 39.18; 6.14 5.89 39.16; 5.86 2.11 39.16; 3.98 0.00 39.14; 8.03 -0.04 39.15; 5.57 -0.01 37.17; 4.00 5.58 37.21; 4.00 2.45 36.98; 1.56 4.01 37.23; 6.01 6.01 37.09; 6.01 2.00 37.09; 1.99 6.02 37.11; 1.99 2.00 37.10; 2.44 -0.01 36.99; 8.02 6.46 36.98; 8.01 1.56 37.21; 6.45 4.01 36.98; 4.01 4.04 35.03; 0.02 4.00 35.03; 5.90 6.11 35.00; 6.13 1.89 35.00; 2.12 5.89 35.04; 1.85 2.13 35.04; 7.99 0.03 35.04; 4.03 -0.02 35.03; 1.58 0.01 33.10; 8.03 5.59 33.05; 8.02 2.47 32.84; 5.56 4.02 33.00; 2.02 6.04 32.95; 6.03 6.03 32.90; 6.02 2.01 32.90; 2.00 2.02 32.95; 6.50 0.00 32.83; 4.02 6.48 32.85; 4.01 1.58 33.06; 2.43 4.03 32.89; 0.20 4.11 30.98; 4.01 4.01 31.00; 1.89 6.12 30.91; 2.06 1.91 30.91; 6.12 5.88 30.81; 5.83 2.04 30.81; 3.86 0.08 30.98; 8.20 0.02 30.99"}, "run_times": ["r²SCAN+rVV10 relaxation of the stack in our DFT code (142 atoms): 575 s on 16 vCPUs (AMD EPYC).", "r²SCAN+rVV10 gating of the stack with frozen ions in our DFT code (142 atoms): 804 s on 16 vCPUs (AMD EPYC).", "r²SCAN+rVV10 gating of the stack with relaxed ions in our DFT code (142 atoms): 2,812 s on 32 vCPUs (AMD EPYC)."]}